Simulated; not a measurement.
{"material": "Pnma PtSi(100) on Fd-3m Ge(111)", "family": "metals on semiconductors and insulators", "design": {"substrate": "Ge", "film": "PtSi", "fit": 1}, "method": "One abrupt interface between two stoichiometric slabs in vacuum, at 0 K, with the film strained to the substrate. Indices are on the axes of each space group's standard setting. Each crystal was relaxed beforehand in r²SCAN+rVV10 in VASP. The learned potential PET-MAD ranked its faces and endings, and with D3 chose the arrangement, and but for magnetic metals and some other magnets set the film's thinning and inner displacements and each slab's far face, which DFT holds as they are. r²SCAN+rVV10 in our DFT code (PAW, 480 eV, dipole correction) relaxed up to 6 Å on each side of the interface, and the same atoms of each slab alone, for up to three pairs of endings. The values are those of the pair with the highest work of separation less the cost of its two cuts, which is the potential's less what the bare slabs gain in DFT. Band edges are those of the unstrained bulk crystals in HSE06, plus any spin–orbit shift from r²SCAN in VASP, lined up by the atoms' potentials in each slab's middle, and followed to the interface along any field there.", "check_against_measurements": {"summary": "The barriers were compared with published measurements on 249 pairs, whatever face was measured and with a pair's two barriers related by its measured gap, and were 0.45 eV off for electrons and 0.53 for holes (root mean square), with the largest misses on wide gaps. Their differences between two substrates under one metal beat predicting none, though for electrons only narrowly without the gaps of over 5 eV, but those between two metals on one substrate didn't: they were 0.44 eV off against 0.38, though 70% of those measured at 0.2 eV or more had the right sign. The works were compared with those of 62 pairs, mostly from liquid drops on ceramics or glass and then raised by 28% (the median by which the solid metals' calculated surface energies exceed their liquids' measured surface tensions), and were 0.76 J/m² too high on average, most of all on nitrides, SiC and diamond, and their differences were worse than predicting none (1.04 against 0.54 J/m²). The dipole is unchecked. Where two metals' barriers were calculated to differ by 0.65 eV or more, the measured difference was typically a third of that, so a ranking of metals is the calculation's, and may not hold in real contacts. The 25 electron barriers that were calculated at 0.6 eV or less, with 1.5 eV or more for holes, were 0.5 eV too low on average. About a fifth of the library was added after this comparison: most of its magnets, ordered alloys and semimetals, every crystal of over 24 atoms, and those with Pr, Nd or a noble gas. Eleven electron barriers with those metals, seven of them Cr's, were then 0.77 eV off, or 0.43 without Cr on BN, which was 2.2 eV too low. Three more were stopped unfinished.", "properties": {"electron barrier": {"bar": "missed, with an error in a change of substrate of 0.63 eV, against a bar of 0.40 and 1.31 for predicting no change", "least_change_taken_as_resolved": "0.65 eV"}, "hole barrier": {"bar": "missed, with an error in a change of substrate of 0.80 eV, against a bar of 0.40 and 1.71 for predicting no change", "least_change_taken_as_resolved": "0.8 eV"}}, "failed": {"a barrier's change between two metals on one substrate": "an error of 0.44 eV, against a bar of 0.40 and 0.38 for predicting no change", "work of separation": "an error in a change of 1.04 J/m², against a bar of 0.45 and 0.54 for predicting no change"}}, "known_limit": "Against measurements of liquid metals on crystals with a gap, this method's works of separation did worse than predicting no change. They are those of ideal, clean faces, and can be many times the measured ones, above all on diamond, SiC and nitrides. Our DFT code often warns that a k-mesh, which is shifted off Γ, lacks the crystal's symmetry. For 107 bulk crystals with that warning, the HSE06 gaps were within 0.1 eV of VASP's. Its effect on the slabs is untested.", "warnings": ["Nothing tests how far the two crystals would react in time, or whether this interface could be grown. Other faces, endings or oxygen contents can give very different values."], "caution": "Some of these results are doubtful; see the notes after them.", "substrate": {"formula": "Ge", "space_group": "Fd-3m", "lattice_lengths_A": [5.658, 5.658, 5.658], "face": "(111)", "cells_in_the_ending": 1, "outer_planes_before_relaxing": "Ge, Ge at 0.8 Å", "hse06_gap_eV": 0.67, "r2scan_rvv10_gap_without_spin_orbit_coupling_eV": 0.44, "spin_orbit_coupling_included": true, "bare_ionisation_energy_eV": 5.11, "bare_electron_affinity_eV": 4.44}, "film": {"formula": "PtSi", "space_group": "Pnma", "lattice_lengths_A": [5.611, 3.606, 5.932], "face": "(100)", "cells_in_the_ending": 1, "outer_planes_before_relaxing": "Si, Pt₂ at 1.0 Å, Si at 2.0 Å, Si at 2.8 Å", "on_the_relaxed_bare_face": "each element's outermost atom lies at a depth of 0.0 Å for Si and 0.9 Å for Pt", "note": "The lattice lengths are the unstrained crystal's, and the bare levels the strained film's.", "bare_work_function_eV": 5.13}, "fit": "2 cells of PtSi(100) on 3 of Ge(111), with [01-1] along [1-21], in 41.6 Å² and 85 atoms; the film is strained by +1.2% and −3.9% in the plane and +2.0% along its normal", "values": {"electron_barrier_eV": 0.81, "hole_barrier_eV": -0.14, "work_of_separation_J_per_m2": 2.17, "shortest_distance_across_A": 2.36, "interface_dipole_eV": -0.12}, "standard_errors": {"electron_barrier_eV": 0.2, "hole_barrier_eV": 0.2, "interface_dipole_eV": 0.2}, "definitions": {"electron_barrier_eV": "The substrate's conduction edge less the Fermi level.", "hole_barrier_eV": "The Fermi level less the substrate's valence edge.", "work_of_separation_J_per_m2": "The energy to part the interface into two relaxed slabs, with the film still strained.", "shortest_distance_across_A": "The shortest distance between an atom of the substrate and one of the film.", "interface_dipole_eV": "How far joining raises the film's levels against the substrate's, from where a common vacuum level puts them.", "standard_errors": "Rough allowances for tied endings, a field in a slab, charge in r²SCAN's bands or a semimetal's gap on the k-mesh. They aren't statistical, and leave out the method's own error."}, "search": ["the learned potential PET-MAD, with D3's dispersion, relaxed 32 placings, and has a work of separation of 2.08 J/m² for this one", "Ge ends, before relaxing and in one cell of its face, in Ge, Ge at 0.8 Å", "PtSi ends, before relaxing and in one cell of its face, in Si, Pt₂ at 1.0 Å, Si at 2.0 Å, Si at 2.8 Å", "the far face of Ge, away from the interface, is capped with hydrogen, which the count of atoms includes"], "other_endings": [], "bonding": "shortest distance across 2.36 Å (Si–Ge, the film's atom first); contacts within 1.17 times their covalent radii and 0.7 Å of both atoms' shortest: Si–Ge 4.8 per nm² at 2.36–2.39 Å, Pt–Ge 2.4 per nm² at 2.56 Å", "structure": {"cell_A": [[0.0, 6.93, 0.0], [-6.001, -3.465, 0.0], [0.0, 0.0, 50.4]], "symbols": "Ge Ge Ge Ge Ge Ge Ge Ge Ge Ge Ge Ge Ge Ge H Ge Ge Ge Ge Ge Ge Ge Ge Ge Ge Ge Ge Ge Ge H Ge Ge Ge Ge Ge Ge Ge Ge Ge Ge Ge Ge Ge Ge H Si Pt Pt Si Si Pt Pt Si Si Pt Pt Si Si Pt Pt Si Si Pt Pt Si Si Pt Pt Si Si Pt Pt Si Si Pt Pt Si Si Pt Pt Si Si Pt Pt Si", "substrate_atoms": 45, "positions_from_the_learned_potential_A": [[-1.99, 1.16, 8.09], [-3.99, 2.31, 8.87], [-3.99, 2.31, 11.32], [-3.99, 0.0, 12.14], [-4.0, 0.0, 14.59], [-2.0, 1.15, 15.41], [-2.0, 1.15, 17.86], [-4.0, 2.31, 18.67], [-4.0, 2.31, 21.12], [-4.0, 0.0, 21.94], [-4.04, 0.03, 24.38], [-2.02, 1.11, 25.2], [-2.01, 1.05, 27.65], [-3.94, 2.39, 28.36], [-1.99, 1.16, 6.55], [-3.99, 4.62, 8.09], [-5.99, -1.15, 8.87], [-5.99, -1.15, 11.32], [-5.99, 3.47, 12.14], [0.0, 0.0, 14.59], [-4.0, -2.31, 15.41], [-4.0, -2.31, 17.86], [-6.0, -1.15, 18.67], [-6.0, -1.15, 21.12], [0.0, 0.0, 21.94], [-0.0, 6.91, 24.39], [-3.99, -2.29, 25.15], [-3.91, -2.25, 27.57], [-5.99, -1.2, 28.33], [-3.99, 4.62, 6.55], [-5.99, 1.16, 8.09], [-1.99, 5.78, 8.87], [-1.99, 5.78, 11.32], [-1.99, 3.47, 12.14], [-2.0, 3.46, 14.59], [-0.0, 4.62, 15.41], [-0.0, 4.62, 17.86], [-2.0, 5.77, 18.67], [-2.0, 5.77, 21.12], [-2.0, 3.46, 21.94], [-1.99, 3.45, 24.4], [-0.02, 4.63, 25.31], [-0.04, 4.67, 27.81], [-2.05, 5.74, 28.86], [-5.99, 1.16, 6.55], [-4.4, -1.98, 43.85], [-2.22, 5.27, 42.98], [-2.5, 1.32, 42.85], [-0.34, 1.59, 41.97], [-3.36, -0.18, 41.17], [-2.56, 4.67, 40.08], [-2.22, 1.79, 39.99], [-1.42, -0.28, 39.1], [-4.39, -1.98, 38.23], [-2.2, 5.28, 37.25], [-2.54, 1.23, 37.18], [-0.35, 1.56, 36.2], [-3.32, -0.16, 35.35], [-2.53, 4.71, 34.32], [-2.19, 1.85, 34.36], [-1.42, -0.29, 33.36], [-4.45, -2.03, 32.43], [-2.36, 5.07, 31.31], [-2.4, 1.09, 31.53], [-0.3, 1.66, 30.58], [-1.4, 3.22, 43.85], [-5.22, 0.07, 42.98], [-5.5, 3.05, 42.85], [-3.34, 3.32, 41.97], [-0.36, 5.01, 41.17], [-5.56, -0.52, 40.08], [-5.22, 3.52, 39.99], [-4.42, 1.45, 39.1], [-1.39, 3.22, 38.23], [-5.2, 0.08, 37.25], [-5.54, 2.96, 37.18], [-3.35, 3.29, 36.2], [-0.35, 5.05, 35.35], [-5.52, -0.49, 34.47], [-5.18, 3.57, 34.37], [-4.37, 1.51, 33.33], [-1.42, 3.18, 32.41], [-5.21, 0.09, 31.66], [-5.76, 3.02, 31.52], [-3.56, 2.95, 30.64]], "relaxed_positions_A": [[-1.99, 1.16, 8.09], [-3.99, 2.31, 8.87], [-3.99, 2.31, 11.32], [-3.99, 0.0, 12.14], [-4.0, 0.0, 14.59], [-2.0, 1.15, 15.41], [-2.0, 1.15, 17.86], [-4.0, 2.31, 18.67], [-4.0, 2.31, 21.12], [-4.0, 0.0, 21.94], [-4.04, 0.03, 24.38], [-2.01, 1.11, 25.21], [-2.02, 1.04, 27.66], [-3.94, 2.39, 28.33], [-1.99, 1.16, 6.55], [-3.99, 4.62, 8.09], [-5.99, -1.15, 8.87], [-5.99, -1.15, 11.32], [-5.99, 3.47, 12.14], [0.0, 0.0, 14.59], [-4.0, -2.31, 15.41], [-4.0, -2.31, 17.86], [-6.0, -1.15, 18.67], [-6.0, -1.15, 21.12], [0.0, 0.0, 21.94], [-0.01, 6.91, 24.39], [-4.0, -2.28, 25.12], [-3.93, -2.25, 27.54], [-5.99, -1.2, 28.34], [-3.99, 4.62, 6.55], [-5.99, 1.16, 8.09], [-1.99, 5.78, 8.87], [-1.99, 5.78, 11.32], [-1.99, 3.47, 12.14], [-2.0, 3.46, 14.59], [0.0, 4.62, 15.41], [0.0, 4.62, 17.86], [-2.0, 5.77, 18.67], [-2.0, 5.77, 21.12], [-2.0, 3.46, 21.94], [-1.99, 3.45, 24.41], [-0.02, 4.63, 25.31], [-0.05, 4.67, 27.83], [-2.08, 5.72, 28.84], [-5.99, 1.16, 6.55], [-4.4, -1.99, 43.81], [-2.22, 5.26, 42.94], [-2.5, 1.31, 42.82], [-0.34, 1.58, 41.94], [-3.36, -0.19, 41.13], [-2.56, 4.67, 40.04], [-2.22, 1.79, 39.95], [-1.42, -0.29, 39.06], [-4.4, -1.99, 38.19], [-2.2, 5.27, 37.21], [-2.54, 1.22, 37.14], [-0.35, 1.55, 36.16], [-3.32, -0.16, 35.31], [-2.53, 4.71, 34.3], [-2.16, 1.85, 34.37], [-1.41, -0.29, 33.29], [-4.42, -2.03, 32.4], [-2.31, 5.12, 31.32], [-2.45, 1.14, 31.54], [-0.31, 1.6, 30.59], [-1.4, 3.21, 43.81], [-5.22, 0.06, 42.94], [-5.5, 3.05, 42.82], [-3.34, 3.31, 41.94], [-0.36, 5.01, 41.13], [-5.56, -0.53, 40.04], [-5.22, 3.52, 39.95], [-4.42, 1.44, 39.06], [-1.4, 3.21, 38.19], [-5.2, 0.07, 37.21], [-5.54, 2.96, 37.14], [-3.35, 3.28, 36.16], [-0.35, 5.06, 35.31], [-5.52, -0.46, 34.46], [-5.18, 3.59, 34.36], [-4.37, 1.52, 33.29], [-1.42, 3.18, 32.4], [-5.22, 0.04, 31.64], [-5.66, 2.98, 31.51], [-3.47, 3.05, 30.58]], "largest_force_eV_per_A": 0.024}, "notes_on_the_results": {"warnings": ["Alone, the slab of Ge has states deep in its gap, as a face that isn't fully reconstructed does. Its bare levels, the dipole and the work may therefore be far from a real surface's, and so may the line-up where the crystals hardly bond.", "The Fermi level has reached r²SCAN's own valence band, whose carriers hold it back, so the barriers are less sure. The edges are read just behind the relaxed atoms.", "A negative barrier's size isn't reliable, since the edges were corrected after the charge had settled, and the k-mesh misses the band's extremum. It means that there is little or no barrier, and that the other is about the gap."]}, "run_times": ["structure search with the learned potential PET-MAD and D3 (85 atoms): 103 s on 16 vCPUs (Intel Xeon).", "r²SCAN+rVV10 potentials and edges of a bulk crystal in our DFT code (2 atoms): 3 s on 16 vCPUs (AMD EPYC).", "HSE06 band edges of a bulk crystal in our DFT code (2 atoms): 4 s on 16 vCPUs (AMD EPYC).", "r²SCAN+rVV10 relaxation of a slab in our DFT code, 3 runs (40 to 85 atoms): 121 to 654 s each on 16 vCPUs (Intel Xeon).", "r²SCAN+rVV10 single point of a slab in our DFT code, 3 runs (40 to 85 atoms): 58 to 276 s each on 16 vCPUs (AMD EPYC, Intel Xeon)."]}